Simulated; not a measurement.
{"film": "amorphous Ga–Zn oxide (Ga:Zn = 1:1)", "defect": "one F in place of an O", "method": "Plane-wave PAW DFT in our DFT code, at the one k-point (¼, ¼, ¼) and at the film's own fixed lattice. r²SCAN found the structures, with the middle of a smooth cutoff at 330 eV in the searches and then at 540 eV. HSE06, DD-PBE0 and HISS are single points at those structures, at 510 eV. DD-PBE0 has 1/ε∞ = 0.306 of exact exchange, by the film's calculated ε∞, and HISS is a double range-separated hybrid. An even number of electrons was relaxed without spin, and then tested for a lower magnetic state in r²SCAN, but not in the hybrids. \"HSE06, relaxed\" is no single point, but has each structure converged again in HSE06. At each charge DFT relaxed starting structures about the site. Where a first round of those gave a form of the wanted sort, with an even number of electrons, a learned potential proposed more. The lowest form of that sort was taken, which needn't be the lowest in the cell. Where hops were searched, it then settled, step by step, into any lower minimum that it reaches with its charge kept, either over less than 0.2 eV or, if that minimum is no hop away, by a way no higher than its lowest hop. The film wasn't annealed about it. At +1 it's the ion F⁻ at the chosen O's site, or within 2.5 Å of it. At −1, r²SCAN searched for a form that traps two further electrons on metals, of which one lies within 4.2 Å of that site or of the ion. Where there is none, or the level (+1/−1) lies over the conduction edge, it's a shallow donor as far as this search shows, and any such trap is at most metastable. Its starts had the ion at or beside its site, so that form and level are for an ion that has had no time to diffuse away. Parting into a neutral vacancy and a distant ion is often lower, and is estimated apart, where both were calculated. That adds the vacancy's formation energy to that of the added ion that is its cell's lowest in r²SCAN, with no interaction or barrier. Charge 0 wasn't searched, since all three traps of one electron that we tested gave it to the band in a larger cell. A hop moves the defect by over 1.5 Å, or changes which anions are bonded to each other. It keeps its charge all the way, and in r²SCAN has a barrier back of at least 0.15 eV. Ways on which the charge leaves for a band weren't aimed at, and don't count. A move of under 2.5 Å counts only if the ion both loses a metal and gains one. Changing places with an O was hardly searched. A hop may only cross the void that it's in, and leaving that can take several times as much, so the lowest doesn't show how mobile it is. Its hops were aimed at places between the film's atoms. Most leave its own site vacant, though an O may move in. Those by way of a second vacancy, which may be far lower, weren't searched. A hop's barrier is r²SCAN's highest saddle over the start, with no zero-point energy or correction for images. Where it has several, those within 0.1 eV of that one were tested too, and some lower ones, as where its prefactor is large. Its rate adds the waiting time over any of them that lengthens the wait by a quarter or more in some method. An untested one may still be the slowest. A rate is along that one way, and counts no time in any minimum but the start. A hop's end may fall further. A single hop may be undone, so these aren't the activation energies of diffusion. Rates are from harmonic transition-state theory with quantum modes and no thermal expansion, times Skodje and Truhlar's tunnelling factor for a parabolic barrier. A prefactor is one saddle's rate divided by exp(−barrier/kT), so it includes the zero-point energy, which the barrier leaves out. Every method's rate has r²SCAN's prefactor, in which any other mode within 15 cm⁻¹ of zero counts as 15. A hop is a site's lowest of its sort in r²SCAN, even where the defect would sooner ionise. A site has no value where none of that sort was converged, and may have none where its search suggests a lower one, so those that have one needn't be typical. Nor has it one in a method in which the hop is shallow, with a filled level at its start or a counted saddle over the conduction edge or within 0.3 eV of it. Of a site's hops that end with the same sort of bonds among anions, only the lowest counts, and none does where a lower way was left unjoined. Two sites that lead to one form and hop count once. Each quantity is over the sites that have it in all the methods shown, if there are at least four, and a method that lacks over a fifth of its sites isn't shown. Any groups are by the metals about the defect's anion at the start.", "film's_making": "The film is modelled by 8 cubic, periodic and stoichiometric cells of 162 atoms, with no surface and no hydrogen of their own. A learned potential cooled each from a melt, at 10 K/ps from 1,900 to 700 K, at no pressure. r²SCAN relaxed the cells to zero pressure, though a cube keeps a shear stress of about 1 GPa, and aged them: it put a vacancy (neutral, and +2) or a proton at each O, or a hydride beside each metal atom, relaxed, undid that and relaxed again, and kept any form that was over 0.04 eV lower with no O–O or metal–metal bond. A wider search can still find lower ones. A sputtered or ALD film isn't made so, and its structure may differ.", "known_errors": {"hops": "At 14 sites of seven such defects in two compositions, r²SCAN's search was repeated with about twice the starts and paths. Two, of F and Cl in an O's place, found lower starts and hadn't ended. Of the others' 14 lowest barriers, eight stayed within 0.05 eV, and six fell, by 3 to 23%, so a lower hop is often missed. Converged again in cells four times as large, in r²SCAN at the lower cutoff, 13 barriers moved by 0.06 eV (root mean square; 4% of their mean), and one of them by about 20%. Another, which moves 26 atoms, didn't converge there. At the same structures, 94 r²SCAN barriers, none of them O₂'s, differed in VASP by 0.05 eV (root mean square; 4% of their mean), and the oxide ion's by 9%. Against the RPA at the same structures, 131 barriers of F, Cl, N₂ and the oxide ion differed by 8% in r²SCAN, 4% in HSE06, 5% in DD-PBE0 and 14% in HISS (root mean squares, over their mean of 1.3 eV). These defects' prefactors weren't tested, and nor was the harmonic approximation."}, "lab_check": {"hops": "We know of no measured barrier or rate that is surely this defect's, so these values are unchecked."}, "density_g/cm³": 5.17, "sites": "16 in 8 cells, each an O that was chosen at random, apart from its cell's others", "sites_at_which_a_hop_was_found,_by_charge": {"+1": 16}, "the barrier of the lowest hop found at charge +1 (F moves to another place), in eV": {"sites": 16, "mean": {"r²SCAN": 1.53, "HSE06": 1.59, "DD-PBE0": 1.63, "HISS": 1.72, "HSE06, relaxed": 1.59}, "standard_deviation": {"r²SCAN": 0.42, "HSE06": 0.45, "DD-PBE0": 0.45, "HISS": 0.48, "HSE06, relaxed": 0.45}, "least": {"r²SCAN": 0.83, "HSE06": 0.88, "DD-PBE0": 0.9, "HISS": 0.94, "HSE06, relaxed": 0.88}, "HSE06's_mean_by_the_metals": {"Ga2": "1.43 at 4 sites", "GaZn": "1.54 at 5 sites", "GaZn2": "1.64 at 4 sites"}}, "log10 of the rate per second of the lowest hop found at charge +1 (F moves to another place), at 100 °C": {"sites": 16, "mean": {"r²SCAN": -7.3, "HSE06": -8.1, "DD-PBE0": -8.6, "HISS": -9.9, "HSE06, relaxed": -8.1}, "standard_deviation": {"r²SCAN": 5.7, "HSE06": 6.0, "DD-PBE0": 6.0, "HISS": 6.4, "HSE06, relaxed": 6.0}}, "log10 of the rate per second of the lowest hop found at charge +1 (F moves to another place), at 250 °C": {"sites": 16, "mean": {"r²SCAN": -1.4, "HSE06": -1.9, "DD-PBE0": -2.3, "HISS": -3.3, "HSE06, relaxed": -2.0}, "standard_deviation": {"r²SCAN": 4.1, "HSE06": 4.3, "DD-PBE0": 4.3, "HISS": 4.6, "HSE06, relaxed": 4.3}}, "log10 of the rate per second of the lowest hop found at charge +1 (F moves to another place), at 400 °C": {"sites": 16, "mean": {"r²SCAN": 1.9, "HSE06": 1.4, "DD-PBE0": 1.1, "HISS": 0.4, "HSE06, relaxed": 1.4}, "standard_deviation": {"r²SCAN": 3.2, "HSE06": 3.3, "DD-PBE0": 3.4, "HISS": 3.6, "HSE06, relaxed": 3.3}}}